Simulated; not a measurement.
{"material": "P4₂/mnm MnF₂(110) on Aea2 Si₂CN₄(100)", "family": "junctions of semiconductors and insulators", "design": {"substrate": "Si2CN4", "film": "MnF2", "fit": 1}, "method": "One abrupt interface between two stoichiometric slabs in vacuum, at 0 K, with the film strained to the substrate. Indices are on the axes of each space group's standard setting. Each crystal was relaxed beforehand in r²SCAN+rVV10 in VASP. The learned potential PET-MAD ranked its faces and endings, and with D3 chose the arrangement, and but for magnetic metals and some other magnets set the film's thinning and inner displacements and each slab's far face, which DFT holds as they are. r²SCAN+rVV10 in our DFT code (PAW, 480 eV, dipole correction) relaxed up to 6 Å on each side of the interface, and the same atoms of each slab alone, for up to three pairs of endings. The values are those of the pair with the highest work of separation less the cost of its two cuts, which is the potential's less what the bare slabs gain in DFT. Band edges are those of the unstrained bulk crystals in HSE06, plus any spin–orbit shift from r²SCAN in VASP, lined up by the atoms' potentials in each slab's middle, and followed to the interface along any field there.", "check_against_measurements": {"summary": "The valence offsets were compared with published measurements on 103 pairs, whatever face was measured, and the conduction offsets on 40, many of them derived from measured gaps. They were 0.91 and 0.93 eV off (root mean square). Half of the valence offsets were within 0.38 eV, but 19 missed by over 1 eV, and the worst by 3.9 eV. Sorted afterwards, those with a face that is said to be made neutral by a partly filled plane, or with a warning of a field, did no better than predicting no change, and those with a gap of over 6 eV were about 1.2 eV off. The work and the dipole are unchecked. About a fifth of the library was added after this comparison: most of its magnets, ordered alloys and semimetals, every crystal of over 24 atoms, and those with Pr, Nd or a noble gas.", "properties": {"valence offset": {"bar": "missed, with a mean error in a change of 0.92 eV, against a bar of 0.35 and 1.76 for predicting no change", "least_change_taken_as_resolved": "0.95 eV"}, "conduction offset": {"bar": "missed, with a mean error in a change of 0.70 eV, against a bar of 0.35 and 1.42 for predicting no change", "least_change_taken_as_resolved": "0.95 eV"}}}, "known_limit": "Our DFT code often warns that a k-mesh, which is shifted off Γ, lacks the crystal's symmetry. For 107 bulk crystals with that warning, the HSE06 gaps were within 0.1 eV of VASP's. Its effect on the slabs is untested.", "warnings": ["HSE06 can miss a magnet's gap by over 1 eV. It makes those of iron(III)'s and chromium(III)'s oxides too wide, and those of manganese(II)'s compounds too narrow.", "Nothing tests how far the two crystals would react in time, or whether this interface could be grown. Other faces, endings or oxygen contents can give very different values."], "caution": "Some of these results are doubtful; see the notes after them.", "substrate": {"formula": "Si2CN4", "space_group": "Aea2", "lattice_lengths_A": [5.447, 13.937, 4.835], "face": "(100)", "cells_in_the_ending": 1, "outer_planes_before_relaxing": "SiN, CN₂ at 0.7 Å, SiN at 1.3 Å, SiN at 2.8 Å", "on_the_relaxed_bare_face": "each element's outermost atom lies at a depth of 0.0 Å for N, 0.4 Å for C and 0.5 Å for Si", "hse06_gap_eV": 5.77, "r2scan_rvv10_gap_without_spin_orbit_coupling_eV": 4.9, "spin_orbit_coupling_included": false, "bare_ionisation_energy_eV": 7.69, "bare_electron_affinity_eV": 1.92}, "film": {"formula": "MnF2", "space_group": "P4_2/mnm", "lattice_lengths_A": [4.835, 4.835, 3.29], "face": "(110)", "cells_in_the_ending": 1, "outer_planes_before_relaxing": "F, Mn₂F₂ at 1.3 Å, F at 2.7 Å", "on_the_relaxed_bare_face": "each element's outermost atom lies at a depth of 0.0 Å for F and 1.1 Å for Mn", "space_group_note": "The group is that without the spins. The cell was relaxed in a magnetic order of lower symmetry.", "note": "The lattice lengths are the unstrained crystal's, and the bare levels the strained film's.", "hse06_gap_eV": 4.82, "r2scan_rvv10_gap_without_spin_orbit_coupling_eV": 2.88, "spin_orbit_coupling_included": false, "bare_ionisation_energy_eV": 7.57, "bare_electron_affinity_eV": 2.75}, "fit": "3 cells of MnF₂(110) on 2 of Si₂CN₄(100), with [1-1-1] along [011], in 67.4 Å² and 206 atoms; the film is strained by +2.7% and −2.8% in the plane and +0.0% along its normal", "values": {"valence_offset_eV": -0.05, "conduction_offset_eV": -1.0, "work_of_separation_J_per_m2": 1.23, "shortest_distance_across_A": 1.65, "interface_dipole_eV": -0.17, "alignment": "between types I and II, as the two valence edges are nearly level"}, "standard_errors": {}, "definitions": {"valence_offset_eV": "The film's valence edge less the substrate's.", "conduction_offset_eV": "The film's conduction edge less the substrate's.", "work_of_separation_J_per_m2": "The energy to part the interface into two relaxed slabs, with the film still strained.", "shortest_distance_across_A": "The shortest distance between an atom of the substrate and one of the film.", "interface_dipole_eV": "How far joining raises the film's levels against the substrate's, from where a common vacuum level puts them."}, "search": ["the learned potential PET-MAD, with D3's dispersion, relaxed 32 placings, and has a work of separation of 0.75 J/m² for this one", "Si₂CN₄ ends, before relaxing and in one cell of its face, in SiN, CN₂ at 0.7 Å, SiN at 1.3 Å, SiN at 2.8 Å", "MnF₂ ends, before relaxing and in one cell of its face, in F, Mn₂F₂ at 1.3 Å, F at 2.7 Å", "the potential has no spin, and was given Zn in place of Mn", "in the search, magnetic MnF₂ kept its bulk's structure throughout"], "other_endings": [], "bonding": "shortest distance across 1.65 Å (F–Si, the film's atom first); contacts within 1.17 times their covalent radii and 0.7 Å of both atoms' shortest: F–Si 3.0 per nm² at 1.65–1.70 Å, Mn–N 4.5 per nm² at 2.09–2.27 Å", "magnetism": ["bulk MnF₂ is antiferromagnetic, with 4.6 µB on Mn, which came lowest from 7 collinear starts in VASP's r²SCAN before it was relaxed, by 15 meV for each magnetic atom; longer and non-collinear orders weren't tried, and the real crystal's may differ", "in our DFT code's spheres, which differ from VASP's, its magnetic atoms nearest the interface have 4.1 µB on Mn, against 4.1 µB on Mn at the bare face; inside the slab they have 4.2 µB on Mn", "MnF₂'s cells are counted as magnetic ones, and its slab's moments needn't cancel", "with spins started as in the bulk, the joined cell has 0.0 µB, and its parts 0.0"], "moments_of_the_structures_atoms_bohr_magnetons": [0.0, -0.0, 0.0, -0.0, 0.0, -0.0, -0.0, -0.0, -0.0, 0.0, -0.0, 0.0, -0.0, -0.0, -0.0, -0.0, 0.0, -0.0, 0.0, -0.0, -0.0, -0.0, -0.0, 0.0, -0.0, 0.0, -0.0, 0.0, 0.0, 0.0, 0.0, 0.0, 0.0, -0.0, 0.0, 0.0, 0.0, -0.0, -0.0, 0.0, 0.0, 0.0, 0.0, 0.0, 0.0, 0.0, 0.0, -0.0, 0.01, 0.0, -0.0, 0.0, -0.0, 0.0, -0.0, -0.0, -0.0, -0.0, 0.0, -0.0, 0.0, -0.0, -0.0, -0.0, -0.0, 0.0, -0.0, 0.0, -0.0, -0.0, -0.0, -0.0, 0.0, -0.0, 0.0, -0.0, -0.0, -0.0, -0.0, 0.0, -0.0, 0.0, 0.0, -0.0, -0.0, -0.0, 0.0, -0.0, 0.0, -0.0, -0.0, 0.0, -0.0, 0.0, 0.0, -0.0, 0.0, -0.02, -0.08, 4.18, -4.15, 0.02, 0.02, -0.02, -0.01, 4.2, -4.15, 0.02, 0.02, -0.03, -0.03, 4.2, -4.15, 0.02, 0.02, -0.03, -0.03, 4.2, -4.15, 0.02, 0.02, -0.02, -0.03, 4.2, -4.18, 0.02, 0.02, -0.04, -0.03, 4.13, -4.13, 0.03, 0.02, -0.02, -0.08, 4.18, -4.15, 0.02, 0.02, -0.02, -0.01, 4.2, -4.15, 0.02, 0.02, -0.03, -0.03, 4.2, -4.15, 0.02, 0.02, -0.03, -0.03, 4.2, -4.15, 0.02, 0.02, -0.02, -0.02, 4.17, -4.17, 0.03, 0.03, -0.02, -0.04, 4.09, -4.11, 0.02, 0.04, -0.0, -0.08, 4.18, -4.15, 0.02, 0.02, -0.02, -0.01, 4.2, -4.15, 0.02, 0.02, -0.03, -0.03, 4.2, -4.15, 0.02, 0.02, -0.03, -0.03, 4.2, -4.15, 0.02, 0.02, -0.03, -0.03, 4.18, -4.17, 0.02, 0.03, -0.01, -0.03, 4.06, -4.08, 0.03, 0.04, -0.08], "structure": {"cell_A": [[-2.418, 6.968, 0.0], [-9.67, 0.0, 0.0], [0.0, 0.0, 51.84]], "symbols": "N Si N C N Si N N Si N C N Si N N Si N C N Si N N Si N C N Si N N Si N C N Si N N Si N C N Si N N Si N C N Si N N Si N C N Si N N Si N C N Si N N Si N C N Si N N Si N C N Si N N Si N C N Si N N Si N C N Si N N Si N C N Si N F Mn Mn F F F F Mn Mn F F F F Mn Mn F F F F Mn Mn F F F F Mn Mn F F F F Mn Mn F F F F Mn Mn F F F F Mn Mn F F F F Mn Mn F F F F Mn Mn F F F F Mn Mn F F F F Mn Mn F F F F Mn Mn F F F F Mn Mn F F F F Mn Mn F F F F Mn Mn F F F F Mn Mn F F F F Mn Mn F F F", "substrate_atoms": 98, "positions_from_the_learned_potential_A": [[-10.4, 2.68, 6.76], [-2.22, 2.33, 7.25], [-2.95, 0.84, 7.18], [-5.12, 6.6, 7.21], [-9.82, 5.42, 7.24], [-9.69, 3.79, 7.77], [-3.17, 3.5, 8.05], [-10.41, 3.74, 9.39], [-2.42, 4.1, 9.51], [-2.69, 5.76, 9.69], [-2.63, 6.93, 9.99], [-9.9, 1.13, 10.28], [-9.67, 2.79, 10.62], [-3.16, 3.19, 10.78], [-10.41, 3.17, 12.13], [-2.41, 2.82, 12.28], [-2.69, 1.2, 12.67], [-2.66, 0.0, 12.81], [-9.94, 5.77, 12.95], [-9.66, 4.15, 13.33], [-3.15, 3.8, 13.49], [-10.41, 3.8, 14.85], [-2.41, 4.15, 15.0], [-2.69, 5.77, 15.39], [-0.24, 0.0, 15.53], [-9.94, 1.2, 15.67], [-9.66, 2.82, 16.06], [-3.15, 3.17, 16.21], [-10.41, 3.17, 17.57], [-2.41, 2.82, 17.73], [-2.69, 1.2, 18.11], [-2.66, 0.0, 18.25], [-9.94, 5.77, 18.39], [-9.66, 4.15, 18.78], [-3.15, 3.8, 18.93], [-10.42, 3.76, 20.27], [-2.41, 4.19, 20.45], [-2.48, 5.87, 20.64], [-0.13, 0.05, 20.96], [-9.92, 1.21, 21.29], [-9.62, 2.85, 21.5], [-3.2, 3.34, 21.74], [-10.42, 3.43, 22.98], [-2.4, 2.92, 23.25], [-2.5, 1.23, 23.38], [-2.13, 0.1, 23.22], [-10.48, 6.14, 24.1], [-9.62, 4.79, 23.6], [-3.17, 3.63, 24.56], [-5.57, 2.68, 6.76], [-7.06, 2.33, 7.25], [-7.78, 0.84, 7.18], [-9.96, 6.6, 7.21], [-4.99, 5.42, 7.24], [-4.86, 3.79, 7.77], [-8.01, 3.5, 8.05], [-5.57, 3.74, 9.39], [-7.25, 4.1, 9.51], [-7.52, 5.76, 9.69], [-7.47, 6.93, 9.99], [-5.06, 1.13, 10.28], [-4.83, 2.79, 10.62], [-8.0, 3.19, 10.78], [-5.57, 3.17, 12.13], [-7.25, 2.82, 12.28], [-7.53, 1.2, 12.67], [-7.5, 0.0, 12.81], [-5.11, 5.77, 12.95], [-4.83, 4.15, 13.33], [-7.99, 3.8, 13.49], [-5.57, 3.8, 14.85], [-7.25, 4.15, 15.0], [-7.53, 5.77, 15.39], [-5.08, 0.0, 15.53], [-5.11, 1.2, 15.67], [-4.83, 2.82, 16.06], [-7.99, 3.17, 16.21], [-5.57, 3.17, 17.57], [-7.25, 2.82, 17.73], [-7.53, 1.2, 18.11], [-7.5, 0.0, 18.25], [-5.11, 5.77, 18.39], [-4.83, 4.15, 18.78], [-7.99, 3.8, 18.93], [-5.57, 3.83, 20.3], [-7.24, 4.23, 20.43], [-7.48, 5.9, 20.7], [-5.05, 0.1, 21.03], [-5.09, 1.26, 21.36], [-4.88, 2.93, 21.61], [-7.95, 3.23, 21.61], [-5.61, 3.47, 23.12], [-7.33, 3.28, 23.29], [-7.62, 1.5, 23.52], [-7.82, 0.37, 23.8], [-4.22, 5.92, 23.05], [-4.47, 4.5, 23.96], [-8.02, 4.79, 23.71], [-2.78, 3.07, 45.08], [-5.2, 5.39, 43.74], [-3.99, 1.91, 43.74], [-5.46, 3.32, 43.74], [-7.35, 5.14, 43.74], [-2.78, 3.07, 42.4], [-5.2, 5.39, 41.66], [-2.78, 3.07, 40.32], [-6.4, 4.23, 40.32], [-7.87, 5.64, 40.32], [-4.93, 2.82, 40.32], [-5.2, 5.39, 38.98], [-2.78, 3.07, 38.24], [-5.2, 5.39, 36.9], [-3.99, 1.91, 36.9], [-5.46, 3.32, 36.9], [-7.35, 5.14, 36.9], [-2.78, 3.07, 35.56], [-5.2, 5.39, 34.82], [-2.78, 3.07, 33.48], [-6.4, 4.23, 33.48], [-7.87, 5.64, 33.48], [-4.93, 2.82, 33.48], [-5.2, 5.39, 32.14], [-2.78, 3.07, 31.4], [-5.2, 5.39, 30.06], [-3.99, 1.91, 30.06], [-5.46, 3.32, 30.06], [-7.35, 5.14, 30.06], [-2.78, 3.07, 28.72], [-5.2, 5.39, 27.98], [-2.78, 3.07, 26.64], [-6.4, 4.23, 26.64], [-7.87, 5.64, 26.64], [-4.93, 2.82, 26.64], [-5.2, 5.39, 25.3], [-5.2, 0.75, 45.08], [-7.61, 3.07, 43.74], [-8.82, 6.55, 43.74], [-7.87, 1.0, 43.74], [-9.77, 2.82, 43.74], [-5.2, 0.75, 42.4], [-7.61, 3.07, 41.66], [-5.2, 0.75, 40.32], [-8.82, 1.91, 40.32], [-10.29, 3.32, 40.32], [-7.35, 0.5, 40.32], [-7.61, 3.07, 38.98], [-5.2, 0.75, 38.24], [-7.61, 3.07, 36.9], [-8.82, 6.55, 36.9], [-7.87, 1.0, 36.9], [-9.77, 2.82, 36.9], [-5.2, 0.75, 35.56], [-7.61, 3.07, 34.82], [-5.2, 0.75, 33.48], [-8.82, 1.91, 33.48], [-10.29, 3.32, 33.48], [-7.35, 0.5, 33.48], [-7.61, 3.07, 32.14], [-5.2, 0.75, 31.4], [-7.61, 3.07, 30.06], [-8.82, 6.55, 30.06], [-7.87, 1.0, 30.06], [-9.77, 2.82, 30.06], [-5.2, 0.75, 28.72], [-7.61, 3.07, 27.98], [-5.2, 0.75, 26.64], [-8.82, 1.91, 26.64], [-10.29, 3.32, 26.64], [-7.35, 0.5, 26.64], [-7.61, 3.07, 25.3], [-10.03, 5.39, 45.08], [-0.36, 0.75, 43.74], [-1.57, 4.23, 43.74], [-3.04, 5.64, 43.74], [-2.52, 0.5, 43.74], [-10.03, 5.39, 42.4], [-0.36, 0.75, 41.66], [-10.03, 5.39, 40.32], [-3.99, 6.55, 40.32], [-3.04, 1.0, 40.32], [-2.52, 5.14, 40.32], [-0.36, 0.75, 38.98], [-10.03, 5.39, 38.24], [-0.36, 0.75, 36.9], [-1.57, 4.23, 36.9], [-3.04, 5.64, 36.9], [-2.52, 0.5, 36.9], [-10.03, 5.39, 35.56], [-0.36, 0.75, 34.82], [-10.03, 5.39, 33.48], [-3.99, 6.55, 33.48], [-3.04, 1.0, 33.48], [-2.52, 5.14, 33.48], [-0.36, 0.75, 32.14], [-10.03, 5.39, 31.4], [-0.36, 0.75, 30.06], [-1.57, 4.23, 30.06], [-3.04, 5.64, 30.06], [-2.52, 0.5, 30.06], [-10.03, 5.39, 28.72], [-0.36, 0.75, 27.98], [-10.03, 5.39, 26.64], [-3.99, 6.55, 26.64], [-3.04, 1.0, 26.64], [-2.52, 5.14, 26.64], [-0.36, 0.75, 25.3]], "relaxed_positions_A": [[-10.4, 2.68, 6.76], [-2.22, 2.33, 7.25], [-2.95, 0.84, 7.18], [-5.12, 6.6, 7.21], [-9.82, 5.42, 7.24], [-9.69, 3.79, 7.77], [-3.17, 3.5, 8.05], [-10.41, 3.74, 9.39], [-2.42, 4.1, 9.51], [-2.69, 5.76, 9.69], [-2.63, 6.93, 9.99], [-9.9, 1.13, 10.28], [-9.67, 2.79, 10.62], [-3.16, 3.19, 10.78], [-10.41, 3.17, 12.13], [-2.41, 2.82, 12.28], [-2.69, 1.2, 12.67], [-2.66, 0.0, 12.81], [-9.94, 5.77, 12.95], [-9.66, 4.15, 13.33], [-3.15, 3.8, 13.49], [-10.41, 3.8, 14.85], [-2.41, 4.15, 15.0], [-2.69, 5.77, 15.39], [-0.24, 0.0, 15.53], [-9.94, 1.2, 15.67], [-9.66, 2.82, 16.06], [-3.15, 3.17, 16.21], [-10.41, 3.17, 17.57], [-2.41, 2.82, 17.73], [-2.69, 1.2, 18.11], [-2.66, 0.0, 18.25], [-9.94, 5.77, 18.39], [-9.66, 4.15, 18.78], [-3.15, 3.8, 18.93], [-10.4, 3.79, 20.29], [-2.4, 4.2, 20.43], [-2.53, 5.87, 20.67], [-0.19, 0.05, 20.98], [-10.0, 1.21, 21.3], [-9.68, 2.85, 21.55], [-3.18, 3.3, 21.68], [-10.47, 3.34, 23.02], [-2.46, 2.93, 23.23], [-2.66, 1.25, 23.47], [-2.37, 0.11, 23.23], [-9.76, 5.81, 24.45], [-9.57, 4.1, 24.24], [-3.22, 3.79, 24.47], [-5.57, 2.68, 6.76], [-7.06, 2.33, 7.25], [-7.78, 0.84, 7.18], [-9.96, 6.6, 7.21], [-4.99, 5.42, 7.24], [-4.86, 3.79, 7.77], [-8.01, 3.5, 8.05], [-5.57, 3.74, 9.39], [-7.25, 4.1, 9.51], [-7.52, 5.76, 9.69], [-7.47, 6.93, 9.99], [-5.06, 1.13, 10.28], [-4.83, 2.79, 10.62], [-8.0, 3.19, 10.78], [-5.57, 3.17, 12.13], [-7.25, 2.82, 12.28], [-7.53, 1.2, 12.67], [-7.5, 0.0, 12.81], [-5.11, 5.77, 12.95], [-4.83, 4.15, 13.33], [-7.99, 3.8, 13.49], [-5.57, 3.8, 14.85], [-7.25, 4.15, 15.0], [-7.53, 5.77, 15.39], [-5.08, 0.0, 15.53], [-5.11, 1.2, 15.67], [-4.83, 2.82, 16.06], [-7.99, 3.17, 16.21], [-5.57, 3.17, 17.57], [-7.25, 2.82, 17.73], [-7.53, 1.2, 18.11], [-7.5, 0.0, 18.25], [-5.11, 5.77, 18.39], [-4.83, 4.15, 18.78], [-7.99, 3.8, 18.93], [-5.59, 3.79, 20.28], [-7.26, 4.15, 20.47], [-7.55, 5.78, 20.87], [-5.05, 0.01, 21.0], [-5.02, 1.2, 21.15], [-4.83, 2.85, 21.49], [-7.99, 3.16, 21.69], [-5.59, 3.3, 22.99], [-7.21, 2.8, 23.22], [-7.24, 1.04, 23.42], [-7.28, -0.05, 23.88], [-4.53, 5.91, 22.98], [-4.64, 4.45, 23.86], [-8.06, 3.48, 24.5], [-2.55, 3.37, 44.99], [-4.96, 5.7, 43.65], [-3.76, 2.21, 43.65], [-5.23, 3.62, 43.65], [-7.12, 5.45, 43.65], [-2.55, 3.37, 42.31], [-4.96, 5.7, 41.57], [-2.55, 3.37, 40.23], [-6.17, 4.53, 40.23], [-7.64, 5.95, 40.23], [-4.7, 3.12, 40.23], [-4.96, 5.7, 38.89], [-2.55, 3.37, 38.15], [-4.96, 5.7, 36.81], [-3.76, 2.21, 36.81], [-5.23, 3.62, 36.81], [-7.12, 5.45, 36.81], [-2.55, 3.37, 35.47], [-4.96, 5.7, 34.73], [-2.55, 3.37, 33.39], [-6.17, 4.53, 33.39], [-7.64, 5.95, 33.39], [-4.7, 3.12, 33.39], [-4.96, 5.7, 32.05], [-2.55, 3.37, 31.31], [-4.95, 5.71, 29.97], [-3.71, 2.26, 29.88], [-5.26, 3.61, 30.08], [-7.06, 5.39, 29.88], [-2.26, 3.27, 28.57], [-4.98, 5.88, 27.82], [-2.84, 3.52, 26.5], [-6.25, 4.39, 26.94], [-7.64, 5.96, 26.61], [-4.61, 3.25, 27.54], [-5.47, 5.05, 25.14], [-4.96, 1.05, 44.99], [-7.38, 3.37, 43.65], [-8.59, 6.86, 43.65], [-7.64, 1.3, 43.65], [-9.54, 3.12, 43.65], [-4.96, 1.05, 42.31], [-7.38, 3.37, 41.57], [-4.96, 1.05, 40.23], [-8.59, 2.21, 40.23], [-10.06, 3.62, 40.23], [-7.12, 0.8, 40.23], [-7.38, 3.37, 38.89], [-4.96, 1.05, 38.15], [-7.38, 3.37, 36.81], [-8.59, 6.86, 36.81], [-7.64, 1.3, 36.81], [-9.54, 3.12, 36.81], [-4.96, 1.05, 35.47], [-7.38, 3.37, 34.73], [-4.96, 1.05, 33.39], [-8.59, 2.21, 33.39], [-10.06, 3.62, 33.39], [-7.12, 0.8, 33.39], [-7.38, 3.37, 32.05], [-4.96, 1.05, 31.31], [-7.4, 3.32, 29.99], [-8.55, 6.81, 30.04], [-7.64, 1.24, 29.98], [-9.48, 3.12, 30.21], [-4.84, 0.89, 28.74], [-7.74, 3.38, 27.87], [-4.98, 1.09, 26.73], [-8.29, 2.15, 26.18], [-10.28, 3.71, 25.73], [-7.16, 0.73, 27.12], [-6.04, 2.46, 25.73], [-9.8, 5.7, 44.99], [-0.13, 1.05, 43.65], [-1.34, 4.53, 43.65], [-2.81, 5.95, 43.65], [-2.29, 0.8, 43.65], [-9.8, 5.7, 42.31], [-0.13, 1.05, 41.57], [-9.8, 5.7, 40.23], [-3.76, 6.86, 40.23], [-2.81, 1.3, 40.23], [-2.29, 5.45, 40.23], [-0.13, 1.05, 38.89], [-9.8, 5.7, 38.15], [-0.13, 1.05, 36.81], [-1.34, 4.53, 36.81], [-2.81, 5.95, 36.81], [-2.29, 0.8, 36.81], [-9.8, 5.7, 35.47], [-0.13, 1.05, 34.73], [-9.8, 5.7, 33.39], [-3.76, 6.86, 33.39], [-2.81, 1.3, 33.39], [-2.29, 5.45, 33.39], [-0.13, 1.05, 32.05], [-9.8, 5.7, 31.31], [-0.11, 1.07, 29.97], [-1.32, 4.5, 30.0], [-2.82, 5.93, 29.88], [-2.25, 0.81, 29.99], [-9.65, 5.49, 28.7], [-0.11, 1.36, 27.92], [-9.82, 5.77, 26.71], [-3.64, 7.1, 26.75], [-2.91, 1.34, 26.5], [-2.24, 5.53, 26.91], [-0.01, 0.88, 25.34]], "largest_force_eV_per_A": 0.134}, "notes_on_the_results": {"warnings": ["The joined cell has rearranged, moving an atom of F in MnF₂ by 1.7 Å, and another search could end elsewhere.", "The crystals have begun to react or mix, and the values include that. These atoms have lost at least half of their shortest bonds to their own crystal, and are bonded to the other: 1 F of MnF₂ (from Mn to Si)."]}, "run_times": ["structure search with the learned potential PET-MAD and D3 (206 atoms): 599 s on 16 vCPUs (AMD EPYC).", "r²SCAN+rVV10 potentials and edges of a bulk crystal in our DFT code, 2 runs (6 to 14 atoms): 5 to 6 s each on 16 vCPUs (AMD EPYC).", "HSE06 band edges of a bulk crystal in our DFT code, 2 runs (6 to 14 atoms): 16 to 20 s each on 16 vCPUs (AMD EPYC, Intel Xeon).", "r²SCAN+rVV10 relaxation of a slab in our DFT code, 5 runs (98 to 206 atoms): 55 to 3,780 s each on 16 vCPUs (AMD EPYC, Intel Xeon).", "r²SCAN+rVV10 single point of a slab in our DFT code, 3 runs (98 to 206 atoms): 31 to 361 s each on 16 vCPUs (AMD EPYC, Intel Xeon)."]}